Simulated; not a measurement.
{"formula": "Ti6VS12", "space_group": "C2/m", "property": "magnetic ground state among collinear orders", "method": {"name": "r²SCAN", "program": "dft", "known_error": "On metals of V to Ni other than oxides and halides in our tests, it told rightly whether a magnet has a net moment or is an antiferromagnet in 82 of 96, made strong magnets' net moments 14% too large on average, and gave moments to 13 of 22 that have no magnetic order. Its competing phases and elements may have used any of our builds. Put on one zero, their energies agreed within 0.13 meV per atom in nine of ten, but about one magnetic run in fifty ended in another state."}, "notes": ["The moments are spins alone, and a site's is that within a sphere whose radius is about 0.4 of its atom's shortest bond.", "A label such as Ti2 counts that element's sites, in the structure's order.", "Plain r²SCAN's moments in the antiferromagnetic metals that we tested were about right where the measured ones are large, but 1 to 2 μB too high where those are about 2 μB or less. Plain r²SCAN also gives moments, small or large, to many metals that have no magnetic order.", "Without a U, r²SCAN can turn an insulating sulfide or selenide with moments into a metal, as r²SCAN did GaV₄S₈ in our tests, though most such metals had no gap in HSE06 either."], "caution": "Some of these results are doubtful; see the notes after them.", "values": {"magnetic_order": "antiferromagnetic", "kind_of_order_is_decided_in_this_method": true, "net_moment_μB_per_formula_unit": 0.0, "site_moments_μB": {"Ti2": [0.21, -0.21], "V": [2.07, -2.07]}, "list_of_orders": [{"order": "the ground state's order (spins opposed in all of the V–V pairs at 5.92 Å and none at 8.31 Å)", "energy_meV_per_magnetic_atom": -19.4}, {"order": "spins opposed in all of the V–V pairs at 5.92 Å and half at 8.31 Å", "energy_meV_per_magnetic_atom": -2.4}, {"order": "parallel spins", "energy_meV_per_magnetic_atom": 0}, {"order": "spins opposed in none of the V–V pairs at 5.92 Å and half at 8.31 Å", "energy_meV_per_magnetic_atom": 6.5}]}, "structure": {"cell": {"a": 13.096, "b": 10.286, "c": 5.918, "beta": 116.81}, "sites": [["Ti", "4i", 0.2596, 0, 0.269], ["Ti", "8j", 0.2488, 0.3317, 0.2492], ["V", "2a", 0, 0, 0], ["S", "4i", 0.1277, 0, 0.4581], ["S", "4i", 0.3692, 0, 0.0314], ["S", "8j", 0.1265, 0.3317, 0.46], ["S", "8j", 0.1282, 0.165, 0.9648]], "relaxed_in": "r²SCAN", "starting_structure": "a guess, made by putting other elements into another crystal's structure, and relaxing or resizing it with learned potentials"}, "ground_state": {"method": "r²SCAN", "program": "dft", "energy_above_hull_meV_per_atom": 2}, "notes_on_the_results": {"notes": ["By their coarse meshes of k-points, the list's energies can be several meV off.", "Spins are opposed in all of the V–V pairs at 5.92 Å and in half at 8.33 Å. The spins form alternating (001) layers, 5.3 Å apart.", "This is the lowest state found from seven collinear starts. The list's distances and energies, per V, are from rougher runs with fewer k-points, on the structure relaxed from parallel spins. With the two compared states relaxed and with the full k-points, this state lies 29 meV per V below parallel spins. The list leaves out further states, from +12.1 up."]}}